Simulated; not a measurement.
{"series": "The slip by 1/2[1 -1 0] on (1 1 1), in the shuffle set in zinc-blende BN, by normal strain", "what_changes": "the normal strain", "about": "These values are gathered from the members' own records, and the series may have further members that aren't given here. A pair of members is compared in the methods that have both. The methods disagree on it if two put it in opposite orders, each by more than any stated margin, and it's otherwise too close to tell if one is within that margin. Signs are counted likewise. A percentage is null where the mean size is within the margin. Agreement between methods doesn't show that they're right.", "quantities": [{"quantity": "the highest energy on the straight path, in mJ/m²", "methods_and_checks": [{"for": ["−3% of normal strain", "+3% of normal strain"], "about": "r²SCAN relaxed a member in the DFT code, with plane waves and PAW, and any other functional is a single point on that structure, scaled to its own volume but for HSE06 and TASK. The strain lies along the normal, with the plane's lattice held. Every functional's energy is at r²SCAN's constant normal stress, and counts the work done against that, which is most of the strain's effect, so their agreement on it says little. The energy of slip hasn't been checked against measurements. The effect of strain or of carriers hasn't been checked against measurements."}, {"for": ["none"], "about": "r²SCAN relaxed a member in the DFT code, with plane waves and PAW, and any other functional is a single point on that structure, scaled to its own volume but for HSE06 and TASK. The energy of slip hasn't been checked against measurements."}], "members": [{"member": "−3% of normal strain", "r2SCAN": 8341.0, "HSE06": 8536.0, "PBEsol": 7843.0, "LDA": 8090.0}, {"member": "none", "r2SCAN": 7524.0, "HSE06": 7792.0, "PBEsol": 7115.0, "LDA": 7367.0}, {"member": "+3% of normal strain", "note": "Bonds far from the fault changed by up to 0.04 Å (2%), so the crystal is soft or unstable, and the energy depends on the cell's height.", "r2SCAN": 6402.0, "HSE06": 6861.0, "PBEsol": 6155.0, "LDA": 6458.0}], "agreement": {"margin": 5.0, "all methods": {"on_each_member's_sign": {"agree": 3, "disagree": 0}, "on_each_pair's_order": {"agree": 3, "disagree": 0}}, "HSE06 against r2SCAN": {"on_each_member's_sign": {"agree": 3, "disagree": 0}, "on_each_pair's_order": {"agree": 3, "disagree": 0}, "mean_difference": 307.0, "mean_absolute_difference_as_percent_of_the_mean_size": 4.1, "mean_absolute_difference_in_changes_between_members_as_percent_of_their_mean_size": 13.6}, "PBEsol against r2SCAN": {"on_each_member's_sign": {"agree": 3, "disagree": 0}, "on_each_pair's_order": {"agree": 3, "disagree": 0}, "mean_difference": -385.0, "mean_absolute_difference_as_percent_of_the_mean_size": 5.2, "mean_absolute_difference_in_changes_between_members_as_percent_of_their_mean_size": 12.9}, "LDA against r2SCAN": {"on_each_member's_sign": {"agree": 3, "disagree": 0}, "on_each_pair's_order": {"agree": 3, "disagree": 0}, "mean_difference": -117.0, "mean_absolute_difference_as_percent_of_the_mean_size": 2.1, "mean_absolute_difference_in_changes_between_members_as_percent_of_their_mean_size": 15.8}}}, {"quantity": "the highest energy on the path that relaxes sideways, in mJ/m²", "methods_and_checks": [{"for": ["−3% of normal strain", "+3% of normal strain"], "about": "r²SCAN relaxed a member in the DFT code, with plane waves and PAW, and any other functional is a single point on that structure, scaled to its own volume but for HSE06 and TASK. The strain lies along the normal, with the plane's lattice held. Every functional's energy is at r²SCAN's constant normal stress, and counts the work done against that, which is most of the strain's effect, so their agreement on it says little. The energy of slip hasn't been checked against measurements. The effect of strain or of carriers hasn't been checked against measurements."}, {"for": ["none"], "about": "r²SCAN relaxed a member in the DFT code, with plane waves and PAW, and any other functional is a single point on that structure, scaled to its own volume but for HSE06 and TASK. The energy of slip hasn't been checked against measurements."}], "members": [{"member": "−3% of normal strain", "r2SCAN": 7680.0, "HSE06": 7843.0, "PBEsol": 7170.0, "LDA": 7395.0}, {"member": "none", "r2SCAN": 7031.0, "HSE06": 7268.0, "PBEsol": 6608.0, "LDA": 6836.0}, {"member": "+3% of normal strain", "note": "Bonds far from the fault changed by up to 0.04 Å (2%), so the crystal is soft or unstable, and the energy depends on the cell's height.", "r2SCAN": 6067.0, "HSE06": 6479.0, "PBEsol": 5797.0, "LDA": 6070.0}], "agreement": {"margin": 5.0, "all methods": {"on_each_member's_sign": {"agree": 3, "disagree": 0}, "on_each_pair's_order": {"agree": 3, "disagree": 0}}, "HSE06 against r2SCAN": {"on_each_member's_sign": {"agree": 3, "disagree": 0}, "on_each_pair's_order": {"agree": 3, "disagree": 0}, "mean_difference": 271.0, "mean_absolute_difference_as_percent_of_the_mean_size": 3.9, "mean_absolute_difference_in_changes_between_members_as_percent_of_their_mean_size": 15.4}, "PBEsol against r2SCAN": {"on_each_member's_sign": {"agree": 3, "disagree": 0}, "on_each_pair's_order": {"agree": 3, "disagree": 0}, "mean_difference": -401.0, "mean_absolute_difference_as_percent_of_the_mean_size": 5.8, "mean_absolute_difference_in_changes_between_members_as_percent_of_their_mean_size": 14.9}, "LDA against r2SCAN": {"on_each_member's_sign": {"agree": 3, "disagree": 0}, "on_each_pair's_order": {"agree": 3, "disagree": 0}, "mean_difference": -159.0, "mean_absolute_difference_as_percent_of_the_mean_size": 2.3, "mean_absolute_difference_in_changes_between_members_as_percent_of_their_mean_size": 17.9}}}]}